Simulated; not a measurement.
{"formula": "RaSr3Br8", "space_group": "I4/mmm", "property": "orbital make-up of the electronic states", "method": {"name": "r²SCAN+rVV10, with Löwdin's projections of the states", "program": "our DFT code", "known_error": "In our tests on 61 crystals, our DFT code and VASP agreed within 0.05 eV on a centre and 1 point on a share nine times in ten, but another choice of orbitals often changes a share by 10 to 60% of itself, and typically moves a centre by 0.1 eV, or by 0.3 for an early metal's d and 0.7 for a metal's p."}, "notes": ["Our DFT code projects the states on free atoms' orbitals, made orthogonal by Löwdin's method, and our own script averages over energy, so counts and shares are approximate.", "A shell's centre is the mean energy of the middle 80% of its filled states, over all its element's atoms, and its marks are the means around their 10% and 90% points. Its count includes its share of the bonds, so a formally empty shell has one too.", "Energies are from the valence-band top, and states are counted down to −17 eV. A shell may have gaps between its marks, so its centre is a mean and needn't be a level. Weight in a distant band can pull a mark far out, and the centre too.", "The shares of the highest filled and the lowest empty state are means over any states that are degenerate with them. Those within 0.3 eV can differ, since a flatter band nearby can outweigh that state.", "The empty d shells of Ra and Sr are projected on for the shares, and not for the counts.", "The d shells of Ra and Sr are wide enough to take in part of the neighbours' states, so their weight in the filled states can be too high.", "These states are calculated without spin–orbit coupling, which would split Br 4p.", "The remaining notes are on the crystal's structure and ground state.", "Nearly all the compounds of Ra from which the hull is built are copies of like elements' compounds, so a missing competing phase is likelier than usual.", "The gap of a halide in r²SCAN+rVV10 is typically 25 to 35% too narrow, by our tests."], "caution": "Some of these results are doubtful; see the notes after them.", "values": {"filled_shells": {"Br 4p": {"electrons_per_atom": 5.8, "centre_eV": -1.33, "lower_mark_eV": -2.3, "upper_mark_eV": -0.4}}, "shares_within_0.3_eV_of_the_valence_band_top_percent": {"Br 4p": 97, "Sr 4d": 2, "Ra 6d": 1, "the rest": 1}, "shares_within_0.3_eV_of_the_conduction_band_bottom_percent": {"Sr 4d": 27, "Ra 6d": 13, "Br 4p": 4, "the rest": 56}, "shares_of_the_highest_filled_state_percent": {"Br 4p": 100}, "shares_of_the_lowest_empty_state_percent": {"Sr 4d": 8, "Ra 6d": 2, "Br 4p": 1, "the rest": 88}}, "structure": {"cell": {"a": 7.485, "c": 14.949}, "sites": [["Ra", "2a", 0, 0, 0], ["Sr", "2b", 0, 0, 0.5], ["Sr", "4d", 0, 0.5, 0.25], ["Br", "16m", 0.2424, 0.2424, 0.3714]], "relaxed_in": "r²SCAN+rVV10", "starting_structure": "a guess, made by putting other elements into another crystal's structure, with its cell estimated from like compounds, by learned potentials and a fit to DFT's volumes"}, "ground_state": {"method": "r²SCAN+rVV10", "program": "our DFT code", "energy_above_hull_meV_per_atom": 33, "magnetic_order": "none"}, "notes_on_the_results": {"notes": ["The rest of the states lies in shells that aren't named, such as most elements' outer s, or in no orbital, as between the atoms. At the conduction-band bottom it is so large that the named shells are a poor description. Most metals' empty p shells aren't projected on, so their neighbours' counts and shares take in part of that weight."]}, "run_times": {"this_property": ["Our DFT code, r²SCAN+rVV10 single point with density of states, 2 runs (12 atoms, 4×4×4 k-mesh, 9×9×9 k-mesh for the density of states): 15 to 25 s each on 16 vCPUs.", "Of these, the runs added for the analysis of the shells (methods run: r²SCAN+rVV10) used 4.0 vCPU-minutes.", "Of these, the runs added for the analysis of the band edges (methods run: r²SCAN+rVV10) used 6.7 vCPU-minutes.", "A calculation may also rest on runs that weren't added for it."]}}